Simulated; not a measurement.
{"material": "Pnnm FeAs₂(010) on Pbam Bi₂Al₄O₉(010)", "family": "junctions of semiconductors and insulators", "design": {"substrate": "Bi2Al4O9", "film": "FeAs2", "fit": 1}, "method": "One abrupt interface between two stoichiometric slabs in vacuum, at 0 K, with the film strained to the substrate. Indices are on the axes of each space group's standard setting. Each crystal was relaxed beforehand in r²SCAN+rVV10 in VASP. The learned potential PET-MAD ranked its faces and endings, and with D3 chose the arrangement, and but for magnetic metals and some other magnets set the film's thinning and inner displacements and each slab's far face, which DFT holds as they are. r²SCAN+rVV10 in our DFT code (PAW, 480 eV, dipole correction) relaxed up to 6 Å on each side of the interface, and the same atoms of each slab alone, for up to three pairs of endings. The values are those of the pair with the highest work of separation less the cost of its two cuts, which is the potential's less what the bare slabs gain in DFT. Band edges are those of the unstrained bulk crystals in HSE06, plus any spin–orbit shift from r²SCAN in VASP, lined up by the atoms' potentials in each slab's middle, and followed to the interface along any field there.", "check_against_measurements": {"summary": "The valence offsets were compared with published measurements on 103 pairs, whatever face was measured, and the conduction offsets on 40, many of them derived from measured gaps. They were 0.91 and 0.93 eV off (root mean square). Half of the valence offsets were within 0.38 eV, but 19 missed by over 1 eV, and the worst by 3.9 eV. Sorted afterwards, those with a face that is said to be made neutral by a partly filled plane, or with a warning of a field, did no better than predicting no change, and those with a gap of over 6 eV were about 1.2 eV off. The work and the dipole are unchecked. About a fifth of the library was added after this comparison: most of its magnets, ordered alloys and semimetals, every crystal of over 24 atoms, and those with Pr, Nd or a noble gas.", "properties": {"valence offset": {"bar": "missed, with a mean error in a change of 0.92 eV, against a bar of 0.35 and 1.76 for predicting no change", "least_change_taken_as_resolved": "0.95 eV"}, "conduction offset": {"bar": "missed, with a mean error in a change of 0.70 eV, against a bar of 0.35 and 1.42 for predicting no change", "least_change_taken_as_resolved": "0.95 eV"}}}, "warnings": ["FeAs₂ is taken to have no magnetic order, and so has no spin here, whether or not r²SCAN would give it a moment.", "Only those faces of Bi₂Al₄O₉ that have small cells were tried, so it may have one of lower energy.", "Nothing tests how far the two crystals would react in time, or whether this interface could be grown. Other faces, endings or oxygen contents can give very different values."], "caution": "Some of these results are doubtful; see the notes after them.", "substrate": {"formula": "Bi2Al4O9", "space_group": "Pbam", "lattice_lengths_A": [7.695, 8.102, 5.677], "face": "(010)", "cells_in_the_ending": 1, "outer_planes_before_relaxing": "Bi, O₂ at 0.3 Å, Al at 1.4 Å, O₂ at 2.1 Å", "on_the_relaxed_bare_face": "each element's outermost atom lies at a depth of 0.0 Å for Bi, 0.3 Å for O and 1.5 Å for Al", "hse06_gap_eV": 3.86, "r2scan_rvv10_gap_without_spin_orbit_coupling_eV": 3.17, "spin_orbit_coupling_included": true, "bare_ionisation_energy_eV": 6.43, "bare_electron_affinity_eV": 2.57}, "film": {"formula": "FeAs2", "space_group": "Pnnm", "lattice_lengths_A": [5.241, 5.952, 2.864], "face": "(010)", "cells_in_the_ending": 1, "outer_planes_before_relaxing": "As, Fe at 0.8 Å, As at 1.6 Å, As at 3.0 Å", "on_the_relaxed_bare_face": "each element's outermost atom lies at a depth of 0.0 Å for As and 1.0 Å for Fe", "note": "The lattice lengths are the unstrained crystal's, and the bare levels the strained film's.", "hse06_gap_eV": 1.32, "r2scan_rvv10_gap_without_spin_orbit_coupling_eV": 0.52, "spin_orbit_coupling_included": true, "bare_ionisation_energy_eV": 5.94, "bare_electron_affinity_eV": 4.62}, "fit": "6 cells of FeAs₂(010) on 2 of Bi₂Al₄O₉(010), with [001] along [001], in 87.4 Å² and 294 atoms; the film is strained by −0.9% and −2.1% in the plane and +0.7% along its normal", "values": {"valence_offset_eV": 1.45, "conduction_offset_eV": -1.08, "work_of_separation_J_per_m2": 0.37, "shortest_distance_across_A": 1.72, "interface_dipole_eV": 0.96, "alignment": "straddling (type I), with the lower conduction edge in FeAs₂ and the higher valence edge in FeAs₂"}, "standard_errors": {}, "definitions": {"valence_offset_eV": "The film's valence edge less the substrate's.", "conduction_offset_eV": "The film's conduction edge less the substrate's.", "work_of_separation_J_per_m2": "The energy to part the interface into two relaxed slabs, with the film still strained.", "shortest_distance_across_A": "The shortest distance between an atom of the substrate and one of the film.", "interface_dipole_eV": "How far joining raises the film's levels against the substrate's, from where a common vacuum level puts them."}, "search": ["the learned potential PET-MAD, with D3's dispersion, relaxed 32 placings, and has a work of separation of 0.49 J/m² for this one", "Bi₂Al₄O₉ ends, before relaxing and in one cell of its face, in Bi, O₂ at 0.3 Å, Al at 1.4 Å, O₂ at 2.1 Å", "FeAs₂ ends, before relaxing and in one cell of its face, in As, Fe at 0.8 Å, As at 1.6 Å, As at 3.0 Å"], "other_endings": [], "bonding": "shortest distance across 1.72 Å (As–O, the film's atom first); contacts within 1.17 times their covalent radii and 0.7 Å of both atoms' shortest: As–O 2.3 per nm² at 1.72 Å, Fe–O 1.1 per nm² at 2.23 Å, Fe–Bi 2.3 per nm² at 2.57–2.67 Å, As–Bi 3.4 per nm² at 2.87–3.00 Å", "structure": {"cell_A": [[5.677, 0.0, 0.0], [0.0, 15.391, 0.0], [0.0, 0.0, 60.48]], "symbols": "Bi O O Al O O Al Al O O O Al Bi O O O O Bi Al O O Al Al O O O Al Bi O O O O Bi Al O O Al Al O O O Al Bi O O O O Bi Al O O Al Al O O O Al Bi O O O O Bi Al O O Al Al O O O Al O O Bi Bi O O Al O O Al Al O O O Al Bi O O O O Bi Al O O Al Al O O O Al Bi O O O O Bi Al O O Al Al O O O Al Bi O O O O Bi Al O O Al Al O O O Al Bi O O O O Bi Al O O Al Al O O O Al O O Bi As Fe As As Fe As As Fe As As Fe As As Fe As As Fe As As Fe As As Fe As As Fe As As Fe As As Fe As As Fe As As Fe As As Fe As As Fe As As Fe As As Fe As As Fe As As Fe As As Fe As As Fe As As Fe As As Fe As As Fe As As Fe As As Fe As As Fe As As Fe As As Fe As As Fe As As Fe As As Fe As As Fe As As Fe As As Fe As As Fe As As Fe As As Fe As As Fe As As Fe As As Fe As As Fe As As Fe As As Fe As As Fe As As Fe As As Fe As As Fe As", "substrate_atoms": 150, "positions_from_the_learned_potential_A": [[5.57, 1.95, 7.58], [1.67, 2.85, 7.82], [4.44, 3.17, 8.75], [2.82, 2.62, 9.11], [2.89, 0.83, 9.4], [0.07, 0.73, 9.33], [4.26, 15.33, 10.27], [1.49, 15.32, 10.26], [2.35, 3.44, 10.58], [0.03, 6.53, 10.72], [2.86, 6.43, 10.64], [2.77, 4.88, 11.48], [0.13, 2.69, 11.46], [1.45, 0.92, 11.82], [4.27, 0.93, 11.81], [4.23, 4.78, 12.5], [1.39, 4.86, 12.6], [5.62, 6.42, 12.86], [2.87, 1.15, 12.89], [2.83, 2.78, 13.52], [0.0, 2.75, 13.65], [1.48, 3.85, 14.21], [4.2, 3.85, 14.21], [2.84, 0.0, 14.21], [0.0, 4.95, 14.76], [2.84, 4.91, 14.91], [2.84, 6.55, 15.52], [0.0, 1.28, 15.54], [1.42, 2.87, 15.88], [4.26, 2.87, 15.88], [4.26, 6.72, 16.59], [1.42, 6.72, 16.59], [0.0, 5.13, 16.92], [2.84, 2.7, 16.94], [2.84, 1.06, 17.55], [0.0, 1.1, 17.7], [4.2, 0.0, 18.26], [1.48, 0.0, 18.26], [2.84, 3.85, 18.26], [0.0, 6.59, 18.81], [2.84, 6.64, 18.96], [2.84, 4.99, 19.57], [0.0, 2.56, 19.59], [1.42, 0.97, 19.93], [4.26, 0.97, 19.93], [4.26, 4.82, 20.64], [1.42, 4.82, 20.64], [0.0, 6.41, 20.97], [2.84, 1.14, 20.99], [2.84, 2.79, 21.6], [0.0, 2.75, 21.75], [1.48, 3.85, 22.31], [4.2, 3.85, 22.31], [2.84, 0.0, 22.31], [5.66, 4.93, 22.88], [2.84, 4.9, 23.01], [2.78, 6.54, 23.61], [0.08, 1.3, 23.61], [1.47, 2.9, 24.01], [4.29, 2.83, 23.92], [4.18, 6.75, 24.69], [1.36, 6.76, 24.68], [5.53, 4.99, 25.07], [2.93, 2.78, 25.05], [2.86, 1.18, 25.8], [0.02, 1.14, 25.75], [4.27, 0.0, 26.2], [1.47, 15.39, 26.18], [3.37, 4.13, 26.08], [5.51, 6.81, 27.1], [2.7, 6.77, 27.07], [2.67, 5.01, 27.41], [3.53, 4.93, 28.96], [1.03, 4.41, 27.5], [5.6, 5.56, 28.85], [5.57, 9.65, 7.58], [1.67, 10.55, 7.82], [4.44, 10.87, 8.75], [2.82, 10.31, 9.11], [2.89, 8.52, 9.4], [0.07, 8.43, 9.33], [4.26, 7.64, 10.27], [1.49, 7.62, 10.26], [2.35, 11.14, 10.58], [0.03, 14.23, 10.72], [2.86, 14.13, 10.64], [2.77, 12.57, 11.48], [0.13, 10.38, 11.46], [1.45, 8.62, 11.82], [4.27, 8.63, 11.81], [4.23, 12.48, 12.5], [1.39, 12.55, 12.6], [5.62, 14.11, 12.86], [2.87, 8.85, 12.89], [2.83, 10.48, 13.52], [0.0, 10.44, 13.65], [1.48, 11.54, 14.21], [4.2, 11.54, 14.21], [2.84, 7.7, 14.21], [0.0, 12.64, 14.76], [2.84, 12.6, 14.91], [2.84, 14.25, 15.52], [0.0, 8.98, 15.54], [1.42, 10.57, 15.88], [4.26, 10.57, 15.88], [4.26, 14.42, 16.59], [1.42, 14.42, 16.59], [0.0, 12.83, 16.92], [2.84, 10.4, 16.94], [2.84, 8.75, 17.55], [0.0, 8.8, 17.7], [4.2, 7.7, 18.26], [1.48, 7.7, 18.26], [2.84, 11.54, 18.26], [0.0, 14.29, 18.81], [2.84, 14.33, 18.96], [2.84, 12.69, 19.57], [0.0, 10.26, 19.59], [1.42, 8.67, 19.93], [4.26, 8.67, 19.93], [4.26, 12.52, 20.64], [1.42, 12.52, 20.64], [0.0, 14.11, 20.97], [2.84, 8.84, 20.99], [2.84, 10.49, 21.6], [0.0, 10.44, 21.75], [1.48, 11.54, 22.31], [4.2, 11.54, 22.31], [2.84, 7.7, 22.31], [5.67, 12.63, 22.91], [2.84, 12.59, 22.99], [2.85, 14.22, 23.59], [5.67, 8.99, 23.69], [1.42, 10.6, 24.03], [4.25, 10.58, 24.0], [4.26, 14.39, 24.67], [1.45, 14.37, 24.68], [5.66, 12.72, 25.06], [2.85, 10.5, 25.11], [2.75, 8.91, 25.9], [5.59, 8.81, 25.85], [4.11, 7.71, 26.25], [1.35, 7.7, 26.24], [2.99, 11.87, 26.16], [0.02, 14.54, 27.06], [2.87, 14.54, 27.14], [2.99, 12.81, 27.61], [4.39, 12.5, 28.66], [1.69, 12.42, 28.74], [0.45, 0.53, 28.9], [3.16, 5.29, 52.9], [4.59, 6.88, 51.9], [3.17, 8.58, 51.2], [4.59, 6.04, 49.82], [3.17, 9.51, 49.02], [4.59, 7.87, 48.19], [3.16, 5.3, 46.87], [4.59, 6.96, 46.04], [3.16, 8.61, 45.21], [4.58, 6.05, 43.88], [3.16, 9.52, 43.05], [4.58, 7.86, 42.22], [3.16, 5.3, 40.88], [4.59, 6.96, 40.05], [3.16, 8.61, 39.22], [4.58, 6.05, 37.88], [3.16, 9.52, 37.05], [4.58, 7.86, 36.22], [3.17, 5.29, 34.88], [4.58, 6.94, 34.09], [3.16, 8.6, 33.29], [4.59, 6.03, 31.94], [3.15, 9.46, 31.2], [4.56, 7.89, 30.28], [3.16, 0.16, 52.9], [4.59, 1.75, 51.9], [3.17, 3.45, 51.2], [4.59, 0.91, 49.82], [3.17, 4.38, 49.02], [4.59, 2.74, 48.19], [3.16, 0.17, 46.87], [4.59, 1.82, 46.04], [3.16, 3.48, 45.21], [4.58, 0.92, 43.88], [3.16, 4.39, 43.05], [4.58, 2.73, 42.22], [3.16, 0.17, 40.88], [4.59, 1.82, 40.05], [3.16, 3.48, 39.22], [4.58, 0.92, 37.88], [3.16, 4.39, 37.05], [4.58, 2.73, 36.22], [3.16, 0.18, 34.92], [4.58, 1.83, 34.09], [3.17, 3.48, 33.21], [4.57, 0.89, 31.98], [3.23, 4.34, 31.0], [4.65, 2.62, 30.31], [3.16, 10.42, 52.9], [4.59, 12.01, 51.9], [3.17, 13.71, 51.2], [4.59, 11.17, 49.82], [3.17, 14.64, 49.02], [4.59, 13.0, 48.19], [3.16, 10.43, 46.87], [4.59, 12.09, 46.04], [3.16, 13.74, 45.21], [4.58, 11.18, 43.88], [3.16, 14.65, 43.05], [4.58, 12.99, 42.22], [3.16, 10.43, 40.88], [4.59, 12.09, 40.05], [3.16, 13.74, 39.22], [4.58, 11.18, 37.88], [3.16, 14.65, 37.05], [4.58, 12.99, 36.22], [3.16, 10.44, 34.91], [4.58, 12.08, 34.07], [3.16, 13.74, 33.27], [4.57, 11.12, 31.9], [3.14, 14.64, 31.2], [4.52, 13.03, 30.29], [0.32, 5.29, 52.9], [1.75, 6.88, 51.9], [0.33, 8.58, 51.2], [1.75, 6.04, 49.82], [0.33, 9.51, 49.02], [1.75, 7.87, 48.19], [0.33, 5.3, 46.87], [1.75, 6.96, 46.04], [0.33, 8.61, 45.21], [1.75, 6.05, 43.88], [0.32, 9.52, 43.05], [1.75, 7.86, 42.22], [0.33, 5.3, 40.88], [1.75, 6.96, 40.05], [0.33, 8.61, 39.22], [1.75, 6.05, 37.88], [0.32, 9.52, 37.05], [1.75, 7.86, 36.22], [0.33, 5.31, 34.92], [1.76, 6.94, 34.07], [0.33, 8.6, 33.29], [1.78, 6.04, 31.87], [0.33, 9.44, 31.21], [1.75, 7.88, 30.19], [0.32, 0.16, 52.9], [1.75, 1.75, 51.9], [0.33, 3.45, 51.2], [1.75, 0.91, 49.82], [0.33, 4.38, 49.02], [1.75, 2.74, 48.19], [0.33, 0.17, 46.87], [1.75, 1.82, 46.04], [0.33, 3.48, 45.21], [1.75, 0.92, 43.88], [0.32, 4.39, 43.05], [1.75, 2.73, 42.22], [0.33, 0.17, 40.88], [1.75, 1.82, 40.05], [0.33, 3.48, 39.22], [1.75, 0.92, 37.88], [0.32, 4.39, 37.05], [1.75, 2.73, 36.22], [0.33, 0.17, 34.91], [1.75, 1.83, 34.09], [0.34, 3.49, 33.29], [1.75, 0.91, 31.96], [0.36, 4.35, 31.17], [1.78, 2.71, 30.29], [0.32, 10.42, 52.9], [1.75, 12.01, 51.9], [0.33, 13.71, 51.2], [1.75, 11.17, 49.82], [0.33, 14.64, 49.02], [1.75, 13.0, 48.19], [0.33, 10.43, 46.87], [1.75, 12.09, 46.04], [0.33, 13.74, 45.21], [1.75, 11.18, 43.88], [0.32, 14.65, 43.05], [1.75, 12.99, 42.22], [0.33, 10.43, 40.88], [1.75, 12.09, 40.05], [0.33, 13.74, 39.22], [1.75, 11.18, 37.88], [0.32, 14.65, 37.05], [1.75, 12.99, 36.22], [0.32, 10.44, 34.91], [1.74, 12.08, 34.08], [0.32, 13.74, 33.26], [1.73, 11.11, 31.94], [0.3, 14.64, 31.1], [1.71, 13.0, 30.37]], "relaxed_positions_A": [[5.57, 1.95, 7.58], [1.67, 2.85, 7.82], [4.44, 3.17, 8.75], [2.82, 2.62, 9.11], [2.89, 0.83, 9.4], [0.07, 0.73, 9.33], [4.26, 15.33, 10.27], [1.49, 15.32, 10.26], [2.35, 3.44, 10.58], [0.03, 6.53, 10.72], [2.86, 6.43, 10.64], [2.77, 4.88, 11.48], [0.13, 2.69, 11.46], [1.45, 0.92, 11.82], [4.27, 0.93, 11.81], [4.23, 4.78, 12.5], [1.39, 4.86, 12.6], [5.62, 6.42, 12.86], [2.87, 1.15, 12.89], [2.83, 2.78, 13.52], [0.0, 2.75, 13.65], [1.48, 3.85, 14.21], [4.2, 3.85, 14.21], [2.84, 0.0, 14.21], [0.0, 4.95, 14.76], [2.84, 4.91, 14.91], [2.84, 6.55, 15.52], [0.0, 1.28, 15.54], [1.42, 2.87, 15.88], [4.26, 2.87, 15.88], [4.26, 6.72, 16.59], [1.42, 6.72, 16.59], [0.0, 5.13, 16.92], [2.84, 2.7, 16.94], [2.84, 1.06, 17.55], [0.0, 1.1, 17.7], [4.2, 0.0, 18.26], [1.48, 0.0, 18.26], [2.84, 3.85, 18.26], [0.0, 6.59, 18.81], [2.84, 6.64, 18.96], [2.84, 4.99, 19.57], [0.0, 2.56, 19.59], [1.42, 0.97, 19.93], [4.26, 0.97, 19.93], [4.26, 4.82, 20.64], [1.42, 4.82, 20.64], [0.0, 6.41, 20.97], [2.84, 1.14, 20.99], [2.84, 2.79, 21.6], [0.0, 2.75, 21.75], [1.48, 3.85, 22.31], [4.2, 3.85, 22.31], [2.84, 0.0, 22.31], [5.66, 4.94, 22.88], [2.84, 4.9, 23.01], [2.78, 6.54, 23.61], [0.08, 1.3, 23.64], [1.47, 2.91, 24.02], [4.29, 2.83, 23.91], [4.18, 6.76, 24.69], [1.36, 6.76, 24.68], [5.53, 5.01, 25.07], [2.93, 2.77, 25.05], [2.86, 1.17, 25.8], [0.01, 1.14, 25.78], [4.27, -0.01, 26.2], [1.47, 15.38, 26.2], [3.38, 4.13, 26.06], [5.5, 6.77, 27.08], [2.7, 6.77, 27.08], [2.69, 5.01, 27.4], [3.58, 4.92, 28.93], [1.05, 4.4, 27.52], [5.63, 5.57, 28.87], [5.57, 9.65, 7.58], [1.67, 10.55, 7.82], [4.44, 10.87, 8.75], [2.82, 10.31, 9.11], [2.89, 8.52, 9.4], [0.07, 8.43, 9.33], [4.26, 7.64, 10.27], [1.49, 7.62, 10.26], [2.35, 11.14, 10.58], [0.03, 14.23, 10.72], [2.86, 14.13, 10.64], [2.77, 12.57, 11.48], [0.13, 10.38, 11.46], [1.45, 8.62, 11.82], [4.27, 8.63, 11.81], [4.23, 12.48, 12.5], [1.39, 12.55, 12.6], [5.62, 14.11, 12.86], [2.87, 8.85, 12.89], [2.83, 10.48, 13.52], [0.0, 10.44, 13.65], [1.48, 11.54, 14.21], [4.2, 11.54, 14.21], [2.84, 7.7, 14.21], [0.0, 12.64, 14.76], [2.84, 12.6, 14.91], [2.84, 14.25, 15.52], [0.0, 8.98, 15.54], [1.42, 10.57, 15.88], [4.26, 10.57, 15.88], [4.26, 14.42, 16.59], [1.42, 14.42, 16.59], [0.0, 12.83, 16.92], [2.84, 10.4, 16.94], [2.84, 8.75, 17.55], [0.0, 8.8, 17.7], [4.2, 7.7, 18.26], [1.48, 7.7, 18.26], [2.84, 11.54, 18.26], [0.0, 14.29, 18.81], [2.84, 14.33, 18.96], [2.84, 12.69, 19.57], [0.0, 10.26, 19.59], [1.42, 8.67, 19.93], [4.26, 8.67, 19.93], [4.26, 12.52, 20.64], [1.42, 12.52, 20.64], [0.0, 14.11, 20.97], [2.84, 8.84, 20.99], [2.84, 10.49, 21.6], [0.0, 10.44, 21.75], [1.48, 11.54, 22.31], [4.2, 11.54, 22.31], [2.84, 7.7, 22.31], [5.67, 12.64, 22.9], [2.84, 12.59, 22.99], [2.85, 14.22, 23.58], [5.67, 9.01, 23.71], [1.42, 10.6, 24.03], [4.24, 10.57, 24.0], [4.26, 14.4, 24.65], [1.46, 14.39, 24.67], [5.67, 12.77, 25.08], [2.84, 10.5, 25.12], [2.75, 8.91, 25.9], [5.59, 8.81, 25.88], [4.11, 7.7, 26.26], [1.35, 7.69, 26.24], [2.98, 11.85, 26.21], [0.01, 14.43, 26.96], [2.89, 14.53, 27.15], [3.0, 12.82, 27.64], [4.39, 12.52, 28.73], [1.7, 12.46, 28.81], [0.57, 0.55, 28.9], [3.16, 5.32, 52.98], [4.59, 6.91, 51.97], [3.17, 8.61, 51.27], [4.59, 6.07, 49.9], [3.17, 9.54, 49.09], [4.59, 7.9, 48.26], [3.16, 5.33, 46.95], [4.59, 6.98, 46.12], [3.16, 8.64, 45.29], [4.58, 6.08, 43.95], [3.16, 9.55, 43.12], [4.58, 7.89, 42.29], [3.16, 5.33, 40.96], [4.59, 6.98, 40.13], [3.16, 8.64, 39.3], [4.58, 6.08, 37.96], [3.16, 9.55, 37.13], [4.58, 7.89, 36.3], [3.17, 5.32, 34.95], [4.58, 6.98, 34.14], [3.16, 8.63, 33.34], [4.57, 6.08, 31.97], [3.14, 9.51, 31.26], [4.55, 7.96, 30.29], [3.16, 0.19, 52.98], [4.59, 1.78, 51.97], [3.17, 3.48, 51.27], [4.59, 0.94, 49.9], [3.17, 4.41, 49.09], [4.59, 2.77, 48.26], [3.16, 0.2, 46.95], [4.59, 1.85, 46.12], [3.16, 3.51, 45.29], [4.58, 0.95, 43.95], [3.16, 4.42, 43.12], [4.58, 2.76, 42.29], [3.16, 0.2, 40.96], [4.59, 1.85, 40.13], [3.16, 3.51, 39.3], [4.58, 0.95, 37.96], [3.16, 4.42, 37.13], [4.58, 2.76, 36.3], [3.16, 0.22, 34.99], [4.58, 1.86, 34.15], [3.17, 3.51, 33.27], [4.59, 0.94, 32.02], [3.23, 4.37, 31.07], [4.67, 2.68, 30.32], [3.16, 10.45, 52.98], [4.59, 12.04, 51.97], [3.17, 13.74, 51.27], [4.59, 11.2, 49.9], [3.17, 14.67, 49.09], [4.59, 13.03, 48.26], [3.16, 10.46, 46.95], [4.59, 12.11, 46.12], [3.16, 13.77, 45.29], [4.58, 11.21, 43.95], [3.16, 14.68, 43.12], [4.58, 13.02, 42.29], [3.16, 10.46, 40.96], [4.59, 12.11, 40.13], [3.16, 13.77, 39.3], [4.58, 11.21, 37.96], [3.16, 14.68, 37.13], [4.58, 13.02, 36.3], [3.16, 10.48, 34.97], [4.58, 12.12, 34.12], [3.15, 13.79, 33.34], [4.57, 11.18, 31.95], [3.14, 14.68, 31.22], [4.54, 13.1, 30.34], [0.32, 5.32, 52.98], [1.75, 6.91, 51.97], [0.33, 8.61, 51.27], [1.75, 6.07, 49.9], [0.33, 9.54, 49.09], [1.75, 7.9, 48.26], [0.33, 5.33, 46.95], [1.75, 6.98, 46.12], [0.33, 8.64, 45.29], [1.75, 6.08, 43.95], [0.32, 9.55, 43.12], [1.75, 7.89, 42.29], [0.33, 5.33, 40.96], [1.75, 6.98, 40.13], [0.33, 8.64, 39.3], [1.75, 6.08, 37.96], [0.32, 9.55, 37.13], [1.75, 7.89, 36.3], [0.33, 5.34, 34.99], [1.75, 6.97, 34.13], [0.32, 8.62, 33.34], [1.78, 6.07, 31.92], [0.31, 9.49, 31.27], [1.73, 7.94, 30.23], [0.32, 0.19, 52.98], [1.75, 1.78, 51.97], [0.33, 3.48, 51.27], [1.75, 0.94, 49.9], [0.33, 4.41, 49.09], [1.75, 2.77, 48.26], [0.33, 0.2, 46.95], [1.75, 1.85, 46.12], [0.33, 3.51, 45.29], [1.75, 0.95, 43.95], [0.32, 4.42, 43.12], [1.75, 2.76, 42.29], [0.33, 0.2, 40.96], [1.75, 1.85, 40.13], [0.33, 3.51, 39.3], [1.75, 0.95, 37.96], [0.32, 4.42, 37.13], [1.75, 2.76, 36.3], [0.33, 0.21, 34.98], [1.75, 1.86, 34.16], [0.33, 3.53, 33.35], [1.75, 0.97, 32.01], [0.33, 4.4, 31.24], [1.76, 2.74, 30.33], [0.32, 10.45, 52.98], [1.75, 12.04, 51.97], [0.33, 13.74, 51.27], [1.75, 11.2, 49.9], [0.33, 14.67, 49.09], [1.75, 13.03, 48.26], [0.33, 10.46, 46.95], [1.75, 12.11, 46.12], [0.33, 13.77, 45.29], [1.75, 11.21, 43.95], [0.32, 14.68, 43.12], [1.75, 13.02, 42.29], [0.33, 10.46, 40.96], [1.75, 12.11, 40.13], [0.33, 13.77, 39.3], [1.75, 11.21, 37.96], [0.32, 14.68, 37.13], [1.75, 13.02, 36.3], [0.32, 10.47, 34.97], [1.74, 12.12, 34.13], [0.32, 13.78, 33.32], [1.73, 11.16, 31.99], [0.32, 14.69, 31.13], [1.71, 13.06, 30.42]], "largest_force_eV_per_A": 0.058}, "notes_on_the_results": {"warnings": ["The joined cell has next to no gap in r²SCAN, so the offsets depend on how the states there are filled.", "The joined cell has rearranged, moving an atom of Bi in Bi₂Al₄O₉ by 1.9 Å, and another search could end elsewhere.", "The crystals have begun to react or mix, and the values include that. These atoms have lost at least half of their shortest bonds to their own crystal, and are bonded to the other: 1 Bi of Bi₂Al₄O₉ (from O to Fe)."]}, "run_times": ["structure search with the learned potential PET-MAD and D3 (294 atoms): 944 s on 16 vCPUs (Intel Xeon).", "r²SCAN+rVV10 potentials and edges of a bulk crystal in our DFT code, 2 runs (6 to 30 atoms): 7 to 11 s each on 16 vCPUs (AMD EPYC).", "HSE06 band edges of a bulk crystal in our DFT code (30 atoms): 16 s on 60 vCPUs (AMD EPYC).", "HSE06 band edges of a bulk crystal in our DFT code (6 atoms): 8 s on 16 vCPUs (AMD EPYC).", "r²SCAN+rVV10 relaxation of a slab in our DFT code, 3 runs (144 to 294 atoms): 338 to 3,034 s each on 16 vCPUs (Intel Xeon).", "r²SCAN+rVV10 single point of a slab in our DFT code, 3 runs (144 to 294 atoms): 122 to 742 s each on 16 vCPUs (Intel Xeon)."]}